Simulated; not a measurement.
{"material": "Pnma GdGaO₃(001) on F-43m BP(110)", "family": "junctions of semiconductors and insulators", "design": {"substrate": "BP", "film": "GdGaO3", "fit": 1}, "method": "One abrupt interface between two stoichiometric slabs in vacuum, at 0 K, with the film strained to the substrate. Indices are on the axes of each space group's standard setting. Each crystal was relaxed beforehand in r²SCAN+rVV10 in VASP. The learned potential PET-MAD ranked its faces and endings, and with D3 chose the arrangement, and but for magnetic metals and some other magnets set the film's thinning and inner displacements and each slab's far face, which DFT holds as they are. r²SCAN+rVV10 in our DFT code (PAW, 480 eV, dipole correction) relaxed up to 6 Å on each side of the interface, and the same atoms of each slab alone, for up to three pairs of endings. The values are those of the pair with the highest work of separation less the cost of its two cuts, which is the potential's less what the bare slabs gain in DFT. Band edges are those of the unstrained bulk crystals in HSE06, plus any spin–orbit shift from r²SCAN in VASP, lined up by the atoms' potentials in each slab's middle, and followed to the interface along any field there.", "check_against_measurements": {"summary": "The valence offsets were compared with published measurements on 103 pairs, whatever face was measured, and the conduction offsets on 40, many of them derived from measured gaps. They were 0.91 and 0.93 eV off (root mean square). Half of the valence offsets were within 0.38 eV, but 19 missed by over 1 eV, and the worst by 3.9 eV. Sorted afterwards, those with a face that is said to be made neutral by a partly filled plane, or with a warning of a field, did no better than predicting no change, and those with a gap of over 6 eV were about 1.2 eV off. The work and the dipole are unchecked. About a fifth of the library was added after this comparison: most of its magnets, ordered alloys and semimetals, every crystal of over 24 atoms, and those with Pr, Nd or a noble gas.", "properties": {"valence offset": {"bar": "missed, with a mean error in a change of 0.92 eV, against a bar of 0.35 and 1.76 for predicting no change", "least_change_taken_as_resolved": "0.95 eV"}, "conduction offset": {"bar": "missed, with a mean error in a change of 0.70 eV, against a bar of 0.35 and 1.42 for predicting no change", "least_change_taken_as_resolved": "0.95 eV"}}}, "known_limit": "Where our DFT code holds a lanthanide's 4f shell in the core, it uses pslibrary's PAW files with an added f projector. That projector was set by agreement with VASP, so a repeat in VASP isn't wholly independent. Our DFT code often warns that a k-mesh, which is shifted off Γ, lacks the crystal's symmetry. For 107 bulk crystals with that warning, the HSE06 gaps were within 0.1 eV of VASP's. Its effect on the slabs is untested.", "warnings": ["The 4f electrons of Gd are held in the core, as for a trivalent atom, by pslibrary's PAW files with an added f projector that was set by agreement with VASP.", "Nothing tests how far the two crystals would react in time, or whether this interface could be grown. Other faces, endings or oxygen contents can give very different values."], "caution": "Some of these results are doubtful; see the notes after them.", "substrate": {"formula": "BP", "space_group": "F-43m", "lattice_lengths_A": [4.527, 4.527, 4.527], "face": "(110)", "cells_in_the_ending": 1, "outer_planes_before_relaxing": "BP, BP at 1.6 Å", "on_the_relaxed_bare_face": "each element's outermost atom lies at a depth of 0.0 Å for P and 0.5 Å for B", "hse06_gap_eV": 1.95, "r2scan_rvv10_gap_without_spin_orbit_coupling_eV": 1.38, "spin_orbit_coupling_included": false, "bare_ionisation_energy_eV": 6.09, "bare_electron_affinity_eV": 4.14}, "film": {"formula": "GdGaO3", "space_group": "Pnma", "lattice_lengths_A": [5.528, 7.578, 5.285], "face": "(001)", "cells_in_the_ending": 1, "outer_planes_before_relaxing": "O₂, O at 0.5 Å, Gd₂Ga₂ at 1.0 Å, O at 1.6 Å", "on_the_relaxed_bare_face": "each element's outermost atom lies at a depth of 0.0 Å for O, 0.7 Å for Gd and 0.9 Å for Ga", "note": "The lattice lengths are the unstrained crystal's, and the bare levels the strained film's.", "hse06_gap_eV": 5.82, "r2scan_rvv10_gap_without_spin_orbit_coupling_eV": 4.77, "spin_orbit_coupling_included": true, "bare_ionisation_energy_eV": 7.37, "bare_electron_affinity_eV": 1.55}, "fit": "1 cell of GdGaO₃(001) on 3 of BP(110), with [100] along [1-1-2], in 43.5 Å² and 154 atoms; the film is strained by +3.5% and +0.3% in the plane and −1.4% along its normal", "values": {"valence_offset_eV": -3.54, "conduction_offset_eV": 0.33, "work_of_separation_J_per_m2": 2.41, "shortest_distance_across_A": 1.44, "interface_dipole_eV": -2.26, "alignment": "straddling (type I), with the lower conduction edge in BP and the higher valence edge in BP"}, "standard_errors": {}, "definitions": {"valence_offset_eV": "The film's valence edge less the substrate's.", "conduction_offset_eV": "The film's conduction edge less the substrate's.", "work_of_separation_J_per_m2": "The energy to part the interface into two relaxed slabs, with the film still strained.", "shortest_distance_across_A": "The shortest distance between an atom of the substrate and one of the film.", "interface_dipole_eV": "How far joining raises the film's levels against the substrate's, from where a common vacuum level puts them."}, "search": ["the learned potential PET-MAD, with D3's dispersion, relaxed 32 placings, and has a work of separation of 2.46 J/m² for this one", "BP ends, before relaxing and in one cell of its face, in BP, BP at 1.6 Å", "GdGaO₃ ends, before relaxing and in one cell of its face, in O₂, O at 0.5 Å, Gd₂Ga₂ at 1.0 Å, O at 1.6 Å", "the potential has no spin, and was given Y in place of Gd"], "other_endings": [], "bonding": "shortest distance across 1.44 Å (O–B, the film's atom first); contacts within 1.17 times their covalent radii and 0.7 Å of both atoms' shortest: O–B 4.6 per nm² at 1.44–1.48 Å, O–P 2.3 per nm² at 1.64 Å, Ga–B 2.3 per nm² at 2.26 Å, Ga–P 2.3 per nm² at 2.38 Å, Gd–P 2.3 per nm² at 2.82 Å", "structure": {"cell_A": [[3.201, 4.527, 0.0], [-6.402, 4.527, 0.0], [0.0, 0.0, 53.76]], "symbols": "B P B P B P B P B P B P B P B P B P B P B P B P B P B P B P B P B P B P B P B P B P B P B P B P B P B P B P B P B P B P B P B P B P B P B P B P B P B P B P B P B P B P O O O Gd Ga Ga Gd O O O O O O Gd Ga Ga Gd O O O O O O Gd Ga Ga Gd O O O O O O Gd Ga Ga Gd O O O O O O Gd Ga Ga Gd O O O O O O Gd Ga Ga Gd O O O O O O Gd Ga Ga Gd O O O", "substrate_atoms": 84, "positions_from_the_learned_potential_A": [[-1.6, 6.56, 7.55], [-3.2, 5.61, 7.08], [-3.2, 4.53, 8.79], [-4.8, 3.43, 8.82], [-1.6, 6.79, 10.43], [-3.2, 5.66, 10.41], [-3.2, 4.53, 12.02], [-1.6, 7.92, 12.02], [-1.6, 6.79, 13.62], [-3.2, 5.66, 13.62], [-3.2, 4.53, 15.22], [-4.8, 3.4, 15.22], [-1.6, 6.79, 16.82], [-3.2, 5.66, 16.82], [-3.2, 4.53, 18.42], [-4.8, 3.4, 18.42], [-1.6, 6.79, 20.02], [-3.2, 5.66, 20.02], [-3.2, 4.53, 21.62], [-4.8, 3.4, 21.62], [-1.59, 6.79, 23.22], [-3.2, 5.67, 23.22], [-3.18, 4.55, 24.82], [-4.79, 3.42, 24.81], [-1.57, 6.81, 26.4], [-3.17, 5.69, 26.43], [-3.08, 4.6, 28.01], [-4.73, 3.53, 27.9], [-4.8, 6.56, 7.55], [0.0, 1.09, 7.08], [0.0, 0.0, 8.79], [1.6, 3.43, 8.82], [-4.8, 6.79, 10.43], [0.0, 1.13, 10.41], [0.0, 0.0, 12.02], [1.6, 3.4, 12.02], [1.6, 2.26, 13.62], [-0.0, 1.13, 13.62], [0.0, 0.0, 15.22], [1.6, 3.4, 15.22], [1.6, 2.26, 16.82], [-0.0, 1.13, 16.82], [0.0, 0.0, 18.42], [1.6, 3.4, 18.42], [1.6, 2.26, 20.02], [-0.0, 1.13, 20.02], [0.0, 0.0, 21.62], [1.6, 3.4, 21.62], [1.6, 2.26, 23.23], [-0.01, 1.13, 23.22], [-3.21, 9.04, 24.82], [1.59, 3.39, 24.84], [-4.82, 6.74, 26.43], [-0.03, 1.13, 26.4], [3.13, 4.55, 28.02], [1.58, 3.36, 28.01], [-1.6, 2.03, 7.55], [0.0, 5.61, 7.08], [0.0, 4.53, 8.79], [-1.6, 3.43, 8.82], [-1.6, 2.26, 10.43], [0.0, 5.66, 10.41], [-0.0, 4.53, 12.02], [-1.6, 3.4, 12.02], [-1.6, 2.26, 13.62], [-0.0, 5.66, 13.62], [-0.0, 4.53, 15.22], [-1.6, 3.4, 15.22], [-1.6, 2.26, 16.82], [-0.0, 5.66, 16.82], [-0.0, 4.53, 18.42], [-1.6, 3.4, 18.42], [-1.6, 2.26, 20.02], [-0.0, 5.66, 20.02], [-0.0, 4.53, 21.62], [-1.6, 3.4, 21.62], [-1.6, 2.26, 23.21], [-0.0, 5.65, 23.23], [-0.01, 4.51, 24.84], [-1.61, 3.39, 24.8], [-1.63, 2.24, 26.36], [-0.01, 5.64, 26.44], [-0.06, 4.46, 28.06], [-1.63, 3.3, 27.95], [-2.54, 4.06, 46.68], [0.35, 2.02, 46.68], [-3.34, 6.65, 46.18], [-1.72, 2.15, 45.97], [1.48, 3.24, 45.78], [-1.76, 5.53, 45.77], [-4.64, 4.83, 45.86], [0.13, 4.77, 45.56], [-1.05, 7.21, 44.89], [2.82, 4.47, 44.89], [-2.61, 4.97, 44.15], [1.24, 2.25, 44.15], [-1.52, 2.43, 43.84], [-3.05, 7.07, 43.44], [-0.07, 1.09, 43.29], [-3.28, 3.36, 43.28], [-0.27, 4.22, 43.16], [-5.0, 4.32, 42.74], [-0.63, 6.28, 42.24], [1.81, 4.57, 42.24], [-2.25, 3.99, 41.73], [0.22, 2.29, 41.74], [-3.37, 6.61, 41.22], [-1.88, 1.94, 40.8], [1.53, 3.37, 40.68], [-1.68, 5.63, 40.68], [-4.68, 4.79, 40.57], [0.02, 4.65, 40.15], [-1.1, 7.27, 39.64], [2.83, 4.45, 39.63], [-2.7, 5.0, 39.12], [1.23, 2.18, 39.13], [-1.58, 2.39, 38.62], [-3.08, 7.06, 38.2], [-0.07, 1.1, 38.08], [-3.28, 3.37, 38.08], [-0.28, 4.2, 37.96], [-4.97, 4.35, 37.54], [-0.65, 6.26, 37.04], [1.82, 4.55, 37.03], [-2.25, 3.99, 36.52], [0.22, 2.29, 36.53], [-3.37, 6.61, 36.01], [-1.88, 1.94, 35.59], [1.53, 3.37, 35.48], [-1.68, 5.63, 35.48], [-4.68, 4.79, 35.36], [0.02, 4.65, 34.94], [-1.06, 7.26, 34.47], [2.82, 4.5, 34.44], [-2.63, 4.97, 33.87], [1.28, 2.2, 33.91], [-1.53, 2.43, 33.41], [-3.01, 7.04, 33.07], [-0.1, 1.18, 32.94], [-3.26, 3.35, 32.89], [-0.35, 4.33, 32.74], [-5.04, 4.37, 32.47], [-0.64, 6.37, 31.86], [1.75, 4.59, 31.75], [-2.3, 4.09, 31.22], [0.19, 2.36, 31.32], [-3.46, 6.58, 30.93], [-1.93, 1.97, 30.42], [1.6, 3.29, 30.37], [-2.04, 5.53, 29.81], [-4.78, 4.85, 30.42], [-0.16, 5.05, 29.42], [-1.44, 7.33, 29.36], [-0.21, 0.66, 29.32]], "relaxed_positions_A": [[-1.6, 6.56, 7.55], [-3.2, 5.61, 7.08], [-3.2, 4.53, 8.79], [-4.8, 3.43, 8.82], [-1.6, 6.79, 10.43], [-3.2, 5.66, 10.41], [-3.2, 4.53, 12.02], [-1.6, 7.92, 12.02], [-1.6, 6.79, 13.62], [-3.2, 5.66, 13.62], [-3.2, 4.53, 15.22], [-4.8, 3.4, 15.22], [-1.6, 6.79, 16.82], [-3.2, 5.66, 16.82], [-3.2, 4.53, 18.42], [-4.8, 3.4, 18.42], [-1.6, 6.79, 20.02], [-3.2, 5.66, 20.02], [-3.2, 4.53, 21.62], [-4.8, 3.4, 21.62], [-1.59, 6.79, 23.23], [-3.2, 5.67, 23.23], [-3.18, 4.55, 24.83], [-4.78, 3.42, 24.81], [-1.57, 6.83, 26.42], [-3.16, 5.7, 26.44], [-3.08, 4.6, 28.03], [-4.71, 3.52, 27.94], [-4.8, 6.56, 7.55], [0.0, 1.09, 7.08], [0.0, 0.0, 8.79], [1.6, 3.43, 8.82], [-4.8, 6.79, 10.43], [0.0, 1.13, 10.41], [0.0, 0.0, 12.02], [1.6, 3.4, 12.02], [1.6, 2.26, 13.62], [0.0, 1.13, 13.62], [0.0, 0.0, 15.22], [1.6, 3.4, 15.22], [1.6, 2.26, 16.82], [0.0, 1.13, 16.82], [0.0, 0.0, 18.42], [1.6, 3.4, 18.42], [1.6, 2.26, 20.02], [0.0, 1.13, 20.02], [0.0, 0.0, 21.62], [1.6, 3.4, 21.62], [1.6, 2.26, 23.23], [-0.0, 1.13, 23.22], [-3.2, 9.04, 24.82], [1.59, 3.39, 24.84], [-4.81, 6.74, 26.43], [-0.01, 1.11, 26.4], [3.15, 4.54, 28.06], [1.58, 3.36, 28.0], [-1.6, 2.03, 7.55], [0.0, 5.61, 7.08], [0.0, 4.53, 8.79], [-1.6, 3.43, 8.82], [-1.6, 2.26, 10.43], [0.0, 5.66, 10.41], [0.0, 4.53, 12.02], [-1.6, 3.4, 12.02], [-1.6, 2.26, 13.62], [0.0, 5.66, 13.62], [0.0, 4.53, 15.22], [-1.6, 3.4, 15.22], [-1.6, 2.26, 16.82], [0.0, 5.66, 16.82], [0.0, 4.53, 18.42], [-1.6, 3.4, 18.42], [-1.6, 2.26, 20.02], [0.0, 5.66, 20.02], [0.0, 4.53, 21.62], [-1.6, 3.4, 21.62], [-1.6, 2.26, 23.21], [0.0, 5.65, 23.23], [-0.01, 4.51, 24.85], [-1.6, 3.38, 24.8], [-1.62, 2.23, 26.36], [-0.01, 5.64, 26.47], [-0.05, 4.45, 28.1], [-1.62, 3.3, 27.95], [-2.58, 4.07, 46.75], [0.31, 2.03, 46.75], [-3.38, 6.66, 46.25], [-1.76, 2.16, 46.04], [1.44, 3.25, 45.85], [-1.8, 5.54, 45.84], [-4.67, 4.83, 45.92], [0.1, 4.78, 45.63], [-1.09, 7.21, 44.96], [2.78, 4.48, 44.96], [-2.65, 4.98, 44.21], [1.2, 2.25, 44.22], [-1.56, 2.44, 43.91], [-3.08, 7.08, 43.51], [-0.1, 1.1, 43.36], [-3.31, 3.36, 43.35], [-0.3, 4.22, 43.23], [-5.03, 4.32, 42.81], [-0.67, 6.29, 42.31], [1.77, 4.58, 42.31], [-2.29, 4.0, 41.8], [0.19, 2.29, 41.81], [-3.41, 6.62, 41.29], [-1.91, 1.95, 40.87], [1.49, 3.37, 40.75], [-1.71, 5.64, 40.75], [-4.71, 4.8, 40.64], [-0.02, 4.66, 40.22], [-1.13, 7.27, 39.71], [2.79, 4.45, 39.7], [-2.73, 5.01, 39.19], [1.19, 2.19, 39.2], [-1.62, 2.4, 38.69], [-3.11, 7.06, 38.27], [-0.11, 1.11, 38.15], [-3.31, 3.37, 38.15], [-0.31, 4.21, 38.03], [-5.0, 4.35, 37.61], [-0.69, 6.26, 37.11], [1.79, 4.56, 37.1], [-2.29, 4.0, 36.59], [0.19, 2.29, 36.6], [-3.41, 6.62, 36.08], [-1.91, 1.95, 35.66], [1.49, 3.37, 35.55], [-1.71, 5.64, 35.54], [-4.71, 4.8, 35.43], [-0.02, 4.66, 35.01], [-1.08, 7.24, 34.55], [2.76, 4.51, 34.52], [-2.66, 4.96, 33.97], [1.22, 2.22, 34.0], [-1.58, 2.42, 33.45], [-3.06, 7.04, 33.09], [-0.14, 1.18, 32.99], [-3.28, 3.35, 32.95], [-0.36, 4.34, 32.79], [-5.04, 4.41, 32.59], [-0.71, 6.4, 31.93], [1.78, 4.58, 31.8], [-2.34, 4.11, 31.3], [0.18, 2.36, 31.39], [-3.48, 6.6, 30.93], [-1.97, 2.0, 30.43], [1.56, 3.29, 30.38], [-2.06, 5.53, 29.84], [-4.83, 4.81, 30.47], [-0.16, 4.99, 29.48], [-1.35, 7.28, 29.39], [-0.24, 0.71, 29.31]], "largest_force_eV_per_A": 0.059}, "notes_on_the_results": {"warnings": ["The crystals have begun to react or mix, and the values include that. These atoms have lost at least half of their shortest bonds to their own crystal, and are bonded to the other: 1 O of GdGaO₃ (from Ga to B)."]}, "run_times": ["structure search with the learned potential PET-MAD and D3 (154 atoms): 408 s on 16 vCPUs (AMD EPYC).", "r²SCAN+rVV10 potentials and edges of a bulk crystal in our DFT code (2 atoms): 6 s on 16 vCPUs (Intel Xeon).", "HSE06 band edges of a bulk crystal in our DFT code (2 atoms): 7 s on 16 vCPUs (Intel Xeon).", "r²SCAN+rVV10 potentials and edges of a bulk crystal in our DFT code (20 atoms): 6 s on 16 vCPUs (AMD EPYC).", "HSE06 band edges of a bulk crystal in our DFT code (20 atoms): 21 s on 60 vCPUs (AMD EPYC).", "r²SCAN+rVV10 relaxation of a slab in our DFT code, 2 runs (70 to 154 atoms): 202 to 1,060 s each on 16 vCPUs (AMD EPYC, Intel Xeon).", "r²SCAN+rVV10 single point of a slab in our DFT code, 2 runs (70 to 154 atoms): 186 to 464 s each on 16 vCPUs (AMD EPYC, Intel Xeon).", "r²SCAN+rVV10 relaxation of a slab in our DFT code (84 atoms): 56 s on 16 vCPUs (Intel Xeon).", "r²SCAN+rVV10 single point of a slab in our DFT code (84 atoms): 32 s on 16 vCPUs (AMD EPYC)."]}